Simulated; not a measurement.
{"material": "P6₃mc CdSe(10-10) on Fm-3m SrSe(100)", "family": "junctions of semiconductors and insulators", "design": {"substrate": "SrSe", "film": "CdSe", "fit": 1}, "method": "One abrupt interface between two stoichiometric slabs in vacuum, at 0 K, with the film strained to the substrate. Indices are on the axes of each space group's standard setting. Each crystal was relaxed beforehand in r²SCAN+rVV10 in VASP. The learned potential PET-MAD ranked its faces and endings, and with D3 chose the arrangement, and but for magnetic metals and some other magnets set the film's thinning and inner displacements and each slab's far face, which DFT holds as they are. r²SCAN+rVV10 in our DFT code (PAW, 480 eV, dipole correction) relaxed up to 6 Å on each side of the interface, and the same atoms of each slab alone, for up to three pairs of endings. The values are those of the pair with the highest work of separation less the cost of its two cuts, which is the potential's less what the bare slabs gain in DFT. Band edges are those of the unstrained bulk crystals in HSE06, plus any spin–orbit shift from r²SCAN in VASP, lined up by the atoms' potentials in each slab's middle, and followed to the interface along any field there.", "check_against_measurements": {"summary": "The valence offsets were compared with published measurements on 103 pairs, whatever face was measured, and the conduction offsets on 40, many of them derived from measured gaps. They were 0.91 and 0.93 eV off (root mean square). Half of the valence offsets were within 0.38 eV, but 19 missed by over 1 eV, and the worst by 3.9 eV. Sorted afterwards, those with a face that is said to be made neutral by a partly filled plane, or with a warning of a field, did no better than predicting no change, and those with a gap of over 6 eV were about 1.2 eV off. The work and the dipole are unchecked. About a fifth of the library was added after this comparison: most of its magnets, ordered alloys and semimetals, every crystal of over 24 atoms, and those with Pr, Nd or a noble gas.", "properties": {"valence offset": {"bar": "missed, with a mean error in a change of 0.92 eV, against a bar of 0.35 and 1.76 for predicting no change", "least_change_taken_as_resolved": "0.95 eV"}, "conduction offset": {"bar": "missed, with a mean error in a change of 0.70 eV, against a bar of 0.35 and 1.42 for predicting no change", "least_change_taken_as_resolved": "0.95 eV"}}}, "known_limit": "Our DFT code often warns that a k-mesh, which is shifted off Γ, lacks the crystal's symmetry. For 107 bulk crystals with that warning, the HSE06 gaps were within 0.1 eV of VASP's. Its effect on the slabs is untested.", "warnings": ["Nothing tests how far the two crystals would react in time, or whether this interface could be grown. Other faces, endings or oxygen contents can give very different values."], "substrate": {"formula": "SrSe", "space_group": "Fm-3m", "lattice_lengths_A": [6.251, 6.251, 6.251], "face": "(100)", "cells_in_the_ending": 1, "outer_planes_before_relaxing": "SrSe, SrSe at 3.1 Å", "on_the_relaxed_bare_face": "each element's outermost atom lies at a depth of 0.0 Å for Se and 0.1 Å for Sr", "hse06_gap_eV": 2.94, "r2scan_rvv10_gap_without_spin_orbit_coupling_eV": 2.6, "spin_orbit_coupling_included": true, "bare_ionisation_energy_eV": 4.91, "bare_electron_affinity_eV": 1.97}, "film": {"formula": "CdSe", "space_group": "P6_3mc", "lattice_lengths_A": [4.328, 4.328, 7.049], "face": "(10-10)", "cells_in_the_ending": 1, "outer_planes_before_relaxing": "CdSe, CdSe at 1.2 Å", "on_the_relaxed_bare_face": "each element's outermost atom lies at a depth of 0.0 Å for Se and 0.7 Å for Cd", "note": "The lattice lengths are the unstrained crystal's, and the bare levels the strained film's.", "hse06_gap_eV": 1.46, "r2scan_rvv10_gap_without_spin_orbit_coupling_eV": 1.08, "spin_orbit_coupling_included": true, "bare_ionisation_energy_eV": 6.21, "bare_electron_affinity_eV": 4.75}, "fit": "3 cells of CdSe(10-10) on 5 of SrSe(100), with [1-210] along [011], in 97.7 Å² and 132 atoms; the film is strained by +4.5% and +2.1% in the plane and −3.1% along its normal", "values": {"valence_offset_eV": 0.24, "conduction_offset_eV": -1.24, "work_of_separation_J_per_m2": 0.45, "shortest_distance_across_A": 2.74, "interface_dipole_eV": 1.53, "alignment": "straddling (type I), with the lower conduction edge in CdSe and the higher valence edge in CdSe"}, "standard_errors": {}, "definitions": {"valence_offset_eV": "The film's valence edge less the substrate's.", "conduction_offset_eV": "The film's conduction edge less the substrate's.", "work_of_separation_J_per_m2": "The energy to part the interface into two relaxed slabs, with the film still strained.", "shortest_distance_across_A": "The shortest distance between an atom of the substrate and one of the film.", "interface_dipole_eV": "How far joining raises the film's levels against the substrate's, from where a common vacuum level puts them."}, "search": ["the learned potential PET-MAD, with D3's dispersion, relaxed 32 placings, and has a work of separation of 0.46 J/m² for this one", "SrSe ends, before relaxing and in one cell of its face, in SrSe, SrSe at 3.1 Å", "CdSe ends, before relaxing and in one cell of its face, in CdSe, CdSe at 1.2 Å"], "other_endings": [], "bonding": "shortest distance across 2.74 Å (Cd–Se, the film's atom first); contacts within 1.17 times their covalent radii and 0.7 Å of both atoms' shortest: Cd–Se 3.1 per nm² at 2.74–2.86 Å, Se–Sr 3.1 per nm² at 3.15–3.26 Å", "structure": {"cell_A": [[4.42, 0.0, 0.0], [0.0, 22.101, 0.0], [0.0, 0.0, 51.2]], "symbols": "Sr Se Sr Se Sr Se Sr Se Sr Se Sr Se Sr Se Sr Se Sr Se Sr Se Sr Se Sr Se Sr Se Sr Se Sr Se Sr Se Sr Se Sr Se Sr Se Sr Se Sr Se Sr Se Sr Se Sr Se Sr Se Sr Se Sr Se Sr Se Sr Se Sr Se Cd Se Cd Se Cd Se Cd Se Cd Se Cd Se Cd Se Cd Se Cd Se Cd Se Cd Se Cd Se Cd Se Cd Se Cd Se Cd Se Cd Se Cd Se Cd Se Cd Se Cd Se Cd Se Cd Se Cd Se Cd Se Cd Se Cd Se Cd Se Cd Se Cd Se Cd Se Cd Se Cd Se Cd Se Cd Se Cd Se", "substrate_atoms": 60, "positions_from_the_learned_potential_A": [[2.21, 2.21, 6.83], [0.0, 0.0, 6.74], [0.0, 0.0, 9.86], [2.21, 2.21, 9.89], [2.21, 2.21, 13.0], [0.0, 0.0, 13.0], [0.0, 0.0, 16.12], [2.21, 2.21, 16.12], [2.2, 2.18, 19.28], [4.42, 22.1, 19.19], [4.38, 21.92, 22.26], [2.21, 1.98, 22.38], [2.21, 6.63, 6.83], [0.0, 4.42, 6.74], [0.0, 4.43, 9.86], [2.21, 6.63, 9.89], [2.21, 6.63, 13.0], [0.0, 4.42, 13.0], [0.0, 4.42, 16.12], [2.21, 6.63, 16.12], [2.2, 6.64, 19.33], [4.41, 4.42, 19.39], [4.4, 4.34, 22.61], [2.15, 6.71, 22.55], [2.21, 11.05, 6.83], [0.0, 8.84, 6.74], [0.0, 8.85, 9.86], [2.21, 11.05, 9.89], [2.21, 11.05, 13.0], [0.0, 8.84, 13.0], [0.0, 8.84, 16.12], [2.21, 11.05, 16.12], [2.23, 11.07, 19.17], [0.0, 8.82, 19.24], [0.03, 9.08, 22.36], [2.3, 11.17, 22.1], [2.21, 15.47, 6.83], [0.0, 13.27, 6.74], [0.0, 13.27, 9.86], [2.21, 15.47, 9.89], [2.21, 15.47, 13.0], [0.0, 13.26, 13.0], [0.0, 13.26, 16.12], [2.21, 15.47, 16.12], [2.21, 15.46, 19.26], [0.01, 13.3, 19.21], [0.03, 13.21, 22.37], [2.2, 15.41, 22.43], [2.21, 19.89, 6.83], [0.0, 17.69, 6.74], [0.0, 17.69, 9.86], [2.21, 19.89, 9.89], [2.21, 19.89, 13.0], [0.0, 17.68, 13.0], [0.0, 17.68, 16.12], [2.21, 19.89, 16.12], [2.21, 19.86, 19.22], [4.42, 17.65, 19.25], [0.0, 17.72, 22.42], [2.21, 19.87, 22.23], [1.42, 11.98, 43.71], [1.42, 14.41, 44.46], [3.63, 15.17, 43.22], [3.63, 17.98, 43.21], [3.63, 11.53, 40.68], [3.63, 14.23, 40.7], [1.42, 15.19, 39.55], [1.42, 17.9, 39.57], [1.42, 11.5, 37.1], [1.42, 14.21, 37.07], [3.63, 15.19, 35.92], [3.63, 17.9, 35.94], [3.63, 11.5, 33.47], [3.63, 14.21, 33.44], [1.42, 15.19, 32.29], [1.42, 17.9, 32.31], [1.42, 11.5, 29.84], [1.42, 14.21, 29.81], [3.64, 15.12, 28.57], [3.61, 17.88, 28.71], [3.29, 11.19, 26.18], [3.82, 13.99, 26.03], [1.68, 15.32, 25.18], [1.33, 17.93, 25.26], [1.42, 4.62, 43.71], [1.42, 7.05, 44.46], [3.63, 7.81, 43.22], [3.63, 10.61, 43.21], [3.63, 4.17, 40.68], [3.63, 6.87, 40.7], [1.42, 7.82, 39.55], [1.42, 10.53, 39.57], [1.42, 4.14, 37.1], [1.42, 6.85, 37.07], [3.63, 7.82, 35.92], [3.63, 10.53, 35.94], [3.63, 4.14, 33.47], [3.63, 6.85, 33.44], [1.42, 7.82, 32.29], [1.42, 10.53, 32.31], [1.42, 4.14, 29.84], [1.42, 6.85, 29.81], [3.63, 7.93, 28.79], [3.6, 10.58, 28.74], [3.5, 4.26, 26.67], [3.8, 6.85, 26.37], [1.63, 7.52, 25.15], [1.08, 10.14, 25.2], [1.42, 19.35, 43.71], [1.42, 21.78, 44.46], [3.63, 0.44, 43.22], [3.63, 3.24, 43.21], [3.63, 18.9, 40.68], [3.63, 21.6, 40.7], [1.42, 0.45, 39.55], [1.42, 3.16, 39.57], [1.42, 18.87, 37.1], [1.42, 21.58, 37.07], [3.63, 0.45, 35.92], [3.63, 3.16, 35.94], [3.63, 18.87, 33.47], [3.63, 21.58, 33.44], [1.42, 0.45, 32.29], [1.42, 3.16, 32.31], [1.42, 18.87, 29.84], [1.42, 21.58, 29.81], [3.64, 0.32, 28.55], [3.61, 3.0, 28.91], [3.54, 18.97, 26.29], [3.9, 21.78, 25.88], [1.82, 1.14, 25.14], [1.29, 3.66, 25.37]], "relaxed_positions_A": [[2.21, 2.21, 6.83], [0.0, 0.0, 6.74], [0.0, 0.0, 9.86], [2.21, 2.21, 9.89], [2.21, 2.21, 13.0], [0.0, 0.0, 13.0], [0.0, 0.0, 16.12], [2.21, 2.21, 16.12], [2.2, 2.18, 19.26], [4.42, 22.09, 19.2], [4.39, 21.91, 22.24], [2.21, 1.97, 22.4], [2.21, 6.63, 6.83], [0.0, 4.42, 6.74], [0.0, 4.43, 9.86], [2.21, 6.63, 9.89], [2.21, 6.63, 13.0], [0.0, 4.42, 13.0], [0.0, 4.42, 16.12], [2.21, 6.63, 16.12], [2.2, 6.64, 19.31], [4.41, 4.41, 19.41], [4.4, 4.34, 22.61], [2.15, 6.71, 22.58], [2.21, 11.05, 6.83], [0.0, 8.84, 6.74], [0.0, 8.85, 9.86], [2.21, 11.05, 9.89], [2.21, 11.05, 13.0], [0.0, 8.84, 13.0], [0.0, 8.84, 16.12], [2.21, 11.05, 16.12], [2.22, 11.07, 19.16], [0.0, 8.81, 19.25], [0.04, 9.07, 22.35], [2.3, 11.16, 22.11], [2.21, 15.47, 6.83], [0.0, 13.27, 6.74], [0.0, 13.27, 9.86], [2.21, 15.47, 9.89], [2.21, 15.47, 13.0], [0.0, 13.26, 13.0], [0.0, 13.26, 16.12], [2.21, 15.47, 16.12], [2.21, 15.46, 19.24], [0.01, 13.29, 19.22], [0.03, 13.2, 22.34], [2.2, 15.41, 22.45], [2.21, 19.89, 6.83], [0.0, 17.69, 6.74], [0.0, 17.69, 9.86], [2.21, 19.89, 9.89], [2.21, 19.89, 13.0], [0.0, 17.68, 13.0], [0.0, 17.68, 16.12], [2.21, 19.89, 16.12], [2.21, 19.85, 19.2], [4.42, 17.65, 19.27], [0.01, 17.73, 22.42], [2.22, 19.87, 22.24], [1.41, 12.01, 43.71], [1.42, 14.44, 44.45], [3.63, 15.2, 43.22], [3.62, 18.0, 43.21], [3.63, 11.56, 40.68], [3.63, 14.26, 40.7], [1.42, 15.21, 39.55], [1.41, 17.92, 39.57], [1.41, 11.53, 37.1], [1.42, 14.24, 37.07], [3.63, 15.21, 35.91], [3.62, 17.92, 35.94], [3.62, 11.53, 33.47], [3.63, 14.24, 33.44], [1.42, 15.21, 32.28], [1.41, 17.92, 32.31], [1.41, 11.53, 29.84], [1.42, 14.24, 29.81], [3.64, 15.15, 28.56], [3.61, 17.9, 28.72], [3.3, 11.23, 26.18], [3.82, 14.01, 26.06], [1.67, 15.31, 25.16], [1.32, 17.92, 25.29], [1.41, 4.64, 43.71], [1.42, 7.07, 44.45], [3.63, 7.83, 43.22], [3.62, 10.63, 43.21], [3.63, 4.19, 40.68], [3.63, 6.89, 40.7], [1.42, 7.84, 39.55], [1.41, 10.55, 39.57], [1.41, 4.16, 37.1], [1.42, 6.87, 37.07], [3.63, 7.84, 35.91], [3.62, 10.55, 35.94], [3.62, 4.16, 33.47], [3.63, 6.87, 33.44], [1.42, 7.84, 32.28], [1.41, 10.55, 32.31], [1.41, 4.16, 29.84], [1.42, 6.87, 29.81], [3.62, 7.95, 28.77], [3.6, 10.59, 28.75], [3.49, 4.26, 26.67], [3.8, 6.85, 26.37], [1.63, 7.54, 25.13], [1.09, 10.17, 25.23], [1.41, 19.37, 43.71], [1.42, 21.81, 44.45], [3.63, 0.46, 43.22], [3.62, 3.27, 43.21], [3.63, 18.92, 40.68], [3.63, 21.62, 40.7], [1.42, 0.48, 39.55], [1.41, 3.19, 39.57], [1.41, 18.89, 37.1], [1.42, 21.6, 37.07], [3.63, 0.48, 35.91], [3.62, 3.19, 35.94], [3.62, 18.89, 33.47], [3.63, 21.6, 33.44], [1.42, 0.48, 32.28], [1.41, 3.19, 32.31], [1.41, 18.89, 29.84], [1.42, 21.6, 29.81], [3.64, 0.35, 28.54], [3.61, 3.02, 28.94], [3.54, 18.99, 26.27], [3.9, 21.77, 25.91], [1.82, 1.11, 25.1], [1.28, 3.63, 25.39]], "largest_force_eV_per_A": 0.053}, "run_times": ["structure search with the learned potential PET-MAD and D3 (132 atoms): 226 s on 16 vCPUs (AMD EPYC).", "r²SCAN+rVV10 potentials and edges of a bulk crystal in our DFT code, 2 runs (2 to 4 atoms): 6 to 7 s each on 16 vCPUs (AMD EPYC, Intel Xeon).", "HSE06 band edges of a bulk crystal in our DFT code, 2 runs (2 to 4 atoms): 6 to 26 s each on 16 vCPUs (AMD EPYC, Intel Xeon).", "r²SCAN+rVV10 relaxation of a slab in our DFT code, 3 runs (60 to 132 atoms): 102 to 907 s each on 16 vCPUs (Intel Xeon).", "r²SCAN+rVV10 single point of a slab in our DFT code, 3 runs (60 to 132 atoms): 99 to 752 s each on 16 vCPUs (AMD EPYC, Intel Xeon)."]}